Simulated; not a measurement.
{"reaction": "Si(CH3)3(NHSi(CH3)3) + cyclo[CH2SiH2CH2SiH2] → Si(CH3)3(CH2SiH2CH2SiH2NHSi(CH3)3)", "site": "cyclo[CH2SiH2CH2SiH2] stands for a carbosilane ring of two Si. The surface is a low-k SiOCH.", "what": "Exchange, which opens the ring. It breaks Si–N and Si–C, and makes Si–C and Si–N.", "about": "In area-selective deposition, unwanted growth often starts at a few sites or flaws of the surface that should stay bare. This is one first reaction at such a site, of a precursor, a fragment of one, an inhibitor, a co-reactant or a by-product. The second reactant is a small molecule that stands for one site of a surface, and its other groups only cap the bonds that would go on into the solid. It's free in the gas, so it lacks the solid's stiffness, crowding and neighbouring sites, and a cap that bends round and binds can set a value or a trend. Each molecule is taken as a monomer, though some dimerise, as many of Al's do. The entropies and rates are those of two free molecules, so they don't give a chance of sticking to a surface. The reaction was listed by rule, so the same pair may react faster in another way, and its molecules may never have been made. A complex may be held by a cap, and needn't be the lowest. Formulas show which atoms were joined at the start, and no multiple bonds.", "method": {"program": "PySCF 2.15.1, in Gaussian basis sets with density fitting. Elements beyond Kr have scalar-relativistic core potentials, and lighter ones no relativity.", "search": "The learned potential OrbMol-v2 searched each molecule's shapes, conformers and spins. It sought the path from random guesses with the bonds half made, and by drawing the free molecules together, and followed each saddle down on both sides. Isomers of one complex are taken to interconvert freely.", "structures": "The lowest few forms of each molecule and the lowest path's saddles were relaxed in ωB97X-D3(BJ), in def2-TZVP with def2-SVP on C and H. So were that path's intermediates, and the reactants' complex and the deepest one where the potential binds them by over 34 kJ/mol, in one whole spin. That functional also gave the harmonic vibrations (by finite differences), the dipoles, the Mayer bond orders and the Hirshfeld charges, whose free atoms are spherical, spin-restricted Hartree–Fock ones.", "energies": "Single points on those structures in def2-TZVPD, with no counterpoise correction. ωB97M-V is the main method, and each molecule has the spin that is lowest in it. Open shells are unrestricted, and so is a singlet saddle, pair's complex or molecule with a partly filled d shell, where ωB97X-D3(BJ) finds that lower. Those states were tested for stability only in that functional, from which the others start. The d⁰ molecules of Cr, Ru and Os were tested too, unless a doubt says otherwise, but are taken as open shells only where all four functionals prefer that by 8 kJ/mol or more, since exact exchange favours it. Other singlet molecules are restricted and untested. r²SCAN has no exact exchange, and usually puts barriers too low. Spin–orbit coupling is left out, but for the levels of free O, OH and halogen atoms, which are from separate first-order PBE0 runs in our DFT code.", "thermal_terms": "Ideal gases at 1 bar, of rigid rotors with unscaled harmonic vibrations, each in one conformer. The entropy of modes under about 100 cm⁻¹ is damped by Grimme's formula. All the methods share these terms.", "rates": "Transition-state theory from the free reactants over each saddle, with Eckart's tunnelling. That is in series with their meeting, as hard spheres 5 Å across, and with the products' parting, by detailed balance with such a meeting (or for a single product, with its falling apart at kT/h). They're forward rates, in the limit of high pressure, with any complex in a steady state. An error of 10 kJ/mol changes one eightfold at 300 °C. The shared entropies' error can be tenfold too, and isn't in the spread."}, "known_errors": ["Against measurements on small molecules, ωB97M-V missed three of our five marks. Its reaction enthalpies are off by 7 kJ/mol on average (8%) in 27 cases with no transition metal, which passed, and by 20 (24%) in 14 with one, which missed. Its 16 rates of abstraction are off threefold on average, which passed. Its 12 other rates are off twentyfold, and their changes between like cases by 106%, which missed. The worst are its only two of transition metals: Ti(NMe2)4 with NH3 is ten million times too slow, for no known reason, and Fe(CO)4 with H2, which changes spin, 20,000 times too fast. Its 20 activation energies are off by 7 kJ/mol (42%), which missed. In that order CCSD(T), which lacks that Ti case, is off by 6%, 16%, elevenfold, eightfold and 21%. Four more cases have no calculated rate. Nearly all the rates are of silanes and germanes, and none is of Mo, W, Ru, Rh or Ir, nor of an exchange between centres, a silylation, an addition to an oxo or a transfer of O.", "In 47 random cases with a rate, most of them small, a separate search from other random starts gave one over ten times higher in 1 (2%), by 300,000 times, and over ten times lower in 2.", "DFT refines only the potential's lowest saddle for a stage, unless that fails. ", "No site's model was checked against a measurement on a surface. So a small difference between two sites may be chance."], "molecules": {"Si(CH3)3(NHSi(CH3)3)": {"spin": "singlet", "reacting_bonds": ["Si–N 1.73 Å, order 1.08"], "charges_e": ["Si +0.42"], "dipole_D": 0.46, "symmetry_number": 2}, "cyclo[CH2SiH2CH2SiH2]": {"spin": "singlet", "reacting_bonds": ["Si–C 1.89 Å, order 1.03"], "charges_e": ["Si +0.34"], "dipole_D": 0.4, "symmetry_number": 2}, "Si(CH3)3(CH2SiH2CH2SiH2NHSi(CH3)3)": {"spin": "singlet", "reacting_bonds": ["Si–C 1.87 Å, order 1.03", "Si–N 1.72 Å, order 1.06"], "charges_e": ["Si +0.38", "Si +0.36"], "dipole_D": 1.39, "symmetry_number": 1}}, "the_parted_bond_in_the_product": "Si–N 4.41 Å, order 0.00", "reaction_enthalpy_at_298_K_kJ_mol": {"ωB97M-V": -92.4, "PW6B95-D3(BJ)": -87.4, "PBE0-D3(BJ)": -93.8, "r²SCAN-D4": -90.0, "range": "6.4 kJ/mol, 7% of their mean size", "signs": "agree"}, "of_which_zero_point_kJ_mol": 8.2, "reaction_entropy_at_298_K_J_mol_K": -170.0, "ωB97M-V_reaction_free_energy_at_1_bar_kJ_mol": {"100 °C": -28.0, "200 °C": -9.6, "300 °C": 8.8, "400 °C": 27.2}, "paths": [{"whole_spin": "singlet", "tries": 176, "path": "The lowest found. A lower one may exist.", "stages": [{"saddle_between": "the reactants' complex and the product, by descents on the potential, whose saddle is like this one", "imaginary_mode_cm-1": "171i", "enthalpy_over_the_free_reactants_at_298_K_kJ_mol": {"ωB97M-V": 155.8, "PW6B95-D3(BJ)": 149.6, "PBE0-D3(BJ)": 151.6, "r²SCAN-D4": 161.0, "range": "11.4 kJ/mol, 7% of their mean size", "signs": "agree"}, "of_which_zero_point_kJ_mol": 14.3, "entropy_at_298_K_J_mol_K": -221.8, "parting": ["Si–N 1.87 Å, order 0.73", "Si–C 2.54 Å, order 0.33"], "forming": ["Si–C 2.57 Å, order 0.39", "Si–N 1.85 Å, order 0.77"], "charge_on_the_first_reactants_atoms_e": 0.25, "structure_Å": "C 0.00 0.00 0.00; H -0.52 -0.46 0.85; H -0.63 0.82 -0.38; H 0.93 0.46 0.36; Si 0.46 -1.19 -1.37; C 1.76 -0.14 -2.31; H 2.13 -0.64 -3.22; H 2.63 0.02 -1.66; H 1.39 0.86 -2.61; C 1.57 -2.64 -0.94; H 1.08 -3.48 -0.44; H 2.08 -3.01 -1.84; H 2.35 -2.24 -0.28; N -0.67 -1.35 -2.85; H -0.08 -1.23 -3.68; Si -1.98 -0.12 -3.17; C -1.15 1.53 -3.39; H -0.69 1.91 -2.47; H -1.92 2.26 -3.71; H -0.38 1.51 -4.18; C -2.76 -0.63 -4.78; H -2.02 -0.69 -5.59; H -3.26 -1.60 -4.71; H -3.51 0.13 -5.06; C -3.25 -0.01 -1.82; H -3.98 0.75 -2.14; H -2.82 0.33 -0.86; H -3.79 -0.95 -1.64; C -2.97 -3.67 -2.56; H -3.28 -4.50 -3.22; H -3.69 -2.85 -2.69; Si -1.23 -3.11 -2.92; H -0.18 -4.04 -2.45; H -1.06 -3.19 -4.42; C -1.49 -2.58 -0.45; H -2.11 -1.70 -0.20; H -0.84 -2.77 0.42; Si -2.66 -3.97 -0.74; H -2.01 -5.31 -0.58; H -3.92 -4.01 0.07"}]}], "rates": {"°C": [100, 200, 300, 400], "log10_rate_constant_cm3_per_molecule_and_s": {"ωB97M-V": [-39.8, -35.0, -31.8, -29.6], "PW6B95-D3(BJ)": [-38.9, -34.3, -31.2, -29.1], "PBE0-D3(BJ)": [-39.2, -34.5, -31.4, -29.2], "r²SCAN-D4": [-40.5, -35.5, -32.3, -30.0], "range": [1.6, 1.2, 1.1, 0.9]}, "ωB97M-V_log10_chance_per_collision": [-30.2, -25.5, -22.4, -20.2], "ωB97M-V_limited_at_300_°C_by": "a saddle", "ωB97M-V_tunnelling_factor_at_the_highest_saddle": [1.0, 1.0, 1.0, 1.0]}, "run_times": ["search over shapes, conformers and spins, with the learned potential OrbMol-v2, 2 runs (28 to 40 atoms): 100 to 373 s each on 16 vCPUs (AMD EPYC).", "ωB97X-D3(BJ) relaxations and vibrations, and single points in four functionals, in PySCF (28 atoms): 2,268 s on 8 vCPUs (AMD EPYC).", "search over shapes, conformers and spins, with the learned potential OrbMol-v2 (12 atoms): 24 s on 4 vCPUs (AMD EPYC).", "ωB97X-D3(BJ) relaxations and vibrations, and single points in four functionals, in PySCF (12 atoms): 348 s on 4 vCPUs (AMD EPYC).", "ωB97X-D3(BJ) relaxations and vibrations, and single points in four functionals, in PySCF (40 atoms): 8,073 s on 16 vCPUs (AMD EPYC).", "search for a reaction's path, with the learned potential OrbMol-v2, 2 runs (40 atoms): 1,618 to 2,531 s each on 16 vCPUs (AMD EPYC, Intel Xeon).", "ωB97X-D3(BJ) saddle search and vibrations, and single points in four functionals, in PySCF (40 atoms): 6,773 s on 16 vCPUs (AMD EPYC)."]}